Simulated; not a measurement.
{"reaction": "Pt(acac)2 + HCl → Pt(acac)Cl + Hacac", "what": "Protolysis in the gas: the Cl of HCl takes the place of acac on Pt, and that leaves with its H.", "abbreviations": {"Hacac": "acetylacetone (enol), C5H8O2", "acac": "acetylacetonate, C5H7O2"}, "about": "One reaction of two uncharged molecules in the gas. The first is a precursor for atomic layer or chemical vapour deposition, a fragment of one or the product of its earlier exchanges, and the other a co-reactant, etchant, by-product or radical that it may meet. Such reactions run where doses overlap, and are only analogues of those on a surface. The reaction was listed by rule, so the same pair may react faster in another way, and its molecules may never have been made. Each is taken as a monomer, though some, such as BH3 and many of Al's, dimerise. Formulas show which atoms are joined, and no multiple bonds.", "method": {"program": "PySCF 2.15.1, in Gaussian basis sets with density fitting. Elements beyond Kr have scalar-relativistic core potentials, and lighter ones no relativity.", "search": "The learned potential OrbMol-v2 searched each molecule's shapes, conformers and spins. It sought the path from random guesses with the bonds half made, and by drawing the free molecules together, and followed each saddle down on both sides. Isomers of one complex are taken to interconvert freely.", "structures": "The lowest few forms of each molecule and the lowest path's saddles were relaxed in ωB97X-D3(BJ), in def2-TZVP with def2-SVP on C and H. So were that path's intermediates, and the reactants' complex and the deepest one where the potential binds them by over 34 kJ/mol, in one whole spin. That functional also gave the harmonic vibrations (by finite differences), the dipoles, the Mayer bond orders and the Hirshfeld charges, whose free atoms are spherical, spin-restricted Hartree–Fock ones.", "energies": "Single points on those structures in def2-TZVPD, with no counterpoise correction. ωB97M-V is the main method, and each molecule has the spin that is lowest in it. Open shells are unrestricted, and so is a singlet saddle, pair's complex or molecule with a partly filled d shell, where ωB97X-D3(BJ) finds that lower. Those states were tested for stability only in that functional, from which the others start. The d⁰ molecules of Cr, Ru and Os were tested too, unless a doubt says otherwise, but are taken as open shells only where all four functionals prefer that by 8 kJ/mol or more, since exact exchange favours it. Other singlet molecules are restricted and untested. r²SCAN has no exact exchange, and usually puts barriers too low. Spin–orbit coupling is left out, but for the levels of free O, OH and halogen atoms, which are from separate first-order PBE0 runs in our DFT code.", "thermal_terms": "Ideal gases at 1 bar, of rigid rotors with unscaled harmonic vibrations, each in one conformer. The entropy of modes under about 100 cm⁻¹ is damped by Grimme's formula. All the methods share these terms.", "rates": "Transition-state theory from the free reactants over each saddle, with Eckart's tunnelling. That is in series with their meeting, as hard spheres 5 Å across, and with the products' parting, by detailed balance with such a meeting (or for a single product, with its falling apart at kT/h). They're forward rates, in the limit of high pressure, with any complex in a steady state. An error of 10 kJ/mol changes one eightfold at 300 °C. The shared entropies' error can be tenfold too, and isn't in the spread."}, "known_errors": ["Against measurements on small molecules, ωB97M-V missed three of our five marks. Its reaction enthalpies are off by 7 kJ/mol on average (8%) in 27 cases with no transition metal, which passed, and by 20 (24%) in 14 with one, which missed. Its 16 rates of abstraction are off threefold on average, which passed. Its 12 other rates are off twentyfold, and their changes between like cases by 106%, which missed. The worst are its only two of transition metals: Ti(NMe2)4 with NH3 is ten million times too slow, for no known reason, and Fe(CO)4 with H2, which changes spin, 20,000 times too fast. Its 20 activation energies are off by 7 kJ/mol (42%), which missed. In that order CCSD(T), which lacks that Ti case, is off by 6%, 16%, elevenfold, eightfold and 21%. Four more cases have no calculated rate. Nearly all the rates are of silanes and germanes, and none is of Mo, W, Ru, Rh or Ir, nor of an exchange between centres, a silylation, an addition to an oxo or a transfer of O.", "In 47 random cases with a rate, most of them small, a separate search from other random starts gave one over ten times higher in 1 (2%), by 300,000 times, and over ten times lower in 2.", "DFT refines only the potential's lowest saddle for a stage, unless that fails. "], "molecules": {"Pt(acac)2": {"spin": "singlet", "reacting_bonds": ["Pt–O 1.99 Å, order 0.60; summed over that group's 2 donor atoms, 1.21"], "charges_e": ["Pt +0.34"], "dipole_D": 0.0, "symmetry_number": 4}, "HCl": {"spin": "singlet", "reacting_bonds": ["H–Cl 1.28 Å, order 0.99"], "dipole_D": 1.26, "symmetry_number": 1}, "Pt(acac)Cl": {"spin": "singlet", "reacting_bonds": ["Pt–Cl 2.22 Å, order 0.96"], "charges_e": ["Pt +0.23"], "dipole_D": 5.16, "symmetry_number": 1}, "Hacac": {"spin": "singlet", "reacting_bonds": ["H–O 1.01 Å, order 0.86"], "dipole_D": 3.23, "symmetry_number": 1}}, "reaction_enthalpy_at_298_K_kJ_mol": {"ωB97M-V": 105.5, "PW6B95-D3(BJ)": 108.4, "PBE0-D3(BJ)": 107.5, "r²SCAN-D4": 129.0, "range": "23.5 kJ/mol, 21% of their mean size", "signs": "agree"}, "of_which_zero_point_kJ_mol": 3.6, "reaction_entropy_at_298_K_J_mol_K": 90.1, "ωB97M-V_reaction_free_energy_at_1_bar_kJ_mol": {"100 °C": 71.7, "200 °C": 62.5, "300 °C": 53.3, "400 °C": 44.3}, "paths": [{"whole_spin": "singlet", "tries": 200, "path": "The lowest found. A lower one may exist.", "stages": [{"saddle_between": "the reactants' complex and the products' complex, by descents in DFT", "imaginary_mode_cm-1": "322i", "enthalpy_over_the_free_reactants_at_298_K_kJ_mol": {"ωB97M-V": 104.5, "PW6B95-D3(BJ)": 108.0, "PBE0-D3(BJ)": 101.1, "r²SCAN-D4": 96.9, "range": "11.1 kJ/mol, 11% of their mean size", "signs": "agree"}, "of_which_zero_point_kJ_mol": -0.1, "entropy_at_298_K_J_mol_K": -132.6, "parting": ["Pt–O 2.00 Å, order 0.53; summed over that group's 2 donor atoms, 0.72", "H–Cl 1.61 Å, order 0.46"], "forming": ["Pt–Cl 2.76 Å, order 0.35", "H–O 1.13 Å, order 0.52"], "charge_on_the_first_reactants_atoms_e": 0.27, "structure_Å": "Pt 0.00 0.00 0.00; C 1.70 0.11 3.87; H 2.17 -0.65 4.50; H 2.41 0.93 3.69; H 0.84 0.54 4.40; C 1.24 -0.45 2.55; O 0.67 0.41 1.80; C 1.46 -1.80 2.24; H 1.97 -2.40 2.99; C 1.09 -2.45 1.05; C 1.40 -3.91 0.87; H 2.04 -4.04 -0.01; H 1.90 -4.35 1.75; H 0.46 -4.46 0.68; O 0.50 -1.92 0.06; C -3.77 2.53 -0.18; H -4.06 2.15 0.81; H -4.62 2.45 -0.87; H -3.50 3.59 -0.05; C -2.57 1.77 -0.66; O -1.54 1.84 0.18; C -2.58 1.11 -1.86; H -3.47 1.26 -2.48; C -1.62 0.20 -2.43; C -1.80 -0.17 -3.88; H -2.86 -0.33 -4.12; H -1.21 -1.06 -4.12; H -1.44 0.68 -4.50; O -0.66 -0.36 -1.86; Cl 0.83 2.43 -0.99; H -0.62 2.27 -0.32"}], "lowest_complexes_found": [{"what": "the products' complex", "enthalpy_over_the_free_reactants_at_298_K_kJ_mol": {"ωB97M-V": -57.3, "PW6B95-D3(BJ)": -50.3, "PBE0-D3(BJ)": -60.3, "r²SCAN-D4": -53.9, "range": "10.0 kJ/mol, 18% of their mean size", "signs": "agree"}, "entropy_at_298_K_J_mol_K": -124.5, "parting": ["Pt–O 3.24 Å, order 0.04", "H–Cl 2.95 Å, order 0.00"], "forming": ["Pt–Cl 2.27 Å, order 0.88", "H–O 1.00 Å, order 0.86"], "other_bonds_between_the_two": ["O–H 1.68 Å, order 0.13"], "charge_on_the_first_reactants_atoms_e": 0.16}, {"what": "the reactants' complex", "enthalpy_over_the_free_reactants_at_298_K_kJ_mol": {"ωB97M-V": -28.8, "PW6B95-D3(BJ)": -27.9, "PBE0-D3(BJ)": -31.0, "r²SCAN-D4": -30.1, "range": "3.1 kJ/mol, 11% of their mean size", "signs": "agree"}, "entropy_at_298_K_J_mol_K": -109.0, "parting": ["Pt–O 1.99 Å, order 0.60; summed over that group's 2 donor atoms, 1.16", "H–Cl 1.30 Å, order 0.93"], "forming": ["Pt–Cl 4.52 Å, order 0.00", "H–O 1.98 Å, order 0.02"], "charge_on_the_first_reactants_atoms_e": 0.07}]}], "rates": {"°C": [100, 200, 300, 400], "log10_rate_constant_cm3_per_molecule_and_s": {"ωB97M-V": [-28.0, -24.8, -22.7, -21.2], "PW6B95-D3(BJ)": [-28.5, -25.2, -23.0, -21.5], "PBE0-D3(BJ)": [-27.5, -24.4, -22.4, -20.9], "r²SCAN-D4": [-27.0, -24.0, -22.0, -20.6], "range": [1.5, 1.2, 1.0, 0.9]}, "ωB97M-V_log10_chance_per_collision": [-18.6, -15.4, -13.4, -11.9], "ωB97M-V_limited_at_300_°C_by": "a saddle", "ωB97M-V_tunnelling_factor_at_the_highest_saddle": [1.0, 1.0, 1.0, 0.99]}, "run_times": ["search over shapes, conformers and spins, with the learned potential OrbMol-v2 (29 atoms): 145 s on 16 vCPUs (AMD EPYC).", "ωB97X-D3(BJ) relaxations and vibrations, and single points in four functionals, in PySCF (29 atoms): 3,255 s on 16 vCPUs (AMD EPYC).", "search over shapes, conformers and spins, with the learned potential OrbMol-v2, 3 runs (2 to 16 atoms): 10 to 83 s each on 4 vCPUs (AMD EPYC, Intel Xeon).", "ωB97X-D3(BJ) relaxations and vibrations, and single points in four functionals, in PySCF (2 atoms): 8 s on 4 vCPUs (AMD EPYC).", "ωB97X-D3(BJ) relaxations and vibrations, and single points in four functionals, in PySCF, 2 runs (15 to 16 atoms): 399 to 6,272 s each on 8 vCPUs (AMD EPYC).", "search for a reaction's path, with the learned potential OrbMol-v2, 2 runs (31 atoms): 1,106 to 2,321 s each on 16 vCPUs (AMD EPYC).", "ωB97X-D3(BJ) saddle search and vibrations, and single points in four functionals, in PySCF (31 atoms): 13,361 s on 16 vCPUs (Intel Xeon).", "ωB97X-D3(BJ) relaxation of a complex, its vibrations, and single points in four functionals, in PySCF, 2 runs (31 atoms): 8,324 to 8,325 s each on 16 vCPUs (AMD EPYC, Intel Xeon)."]}